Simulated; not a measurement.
{"formula": "Mg2PdH4", "space_group": "C2/c", "property": "effective masses", "method": {"name": "r²SCAN without spin–orbit coupling or phonons, as the bare bands' conductivity masses, averaged over each edge's carriers at 300 K", "program": "The DFT code and BoltzTraP2 26.3.1", "known_error": "In our tests against HSE06 with spin–orbit coupling, r²SCAN's mean masses were 8% off for the electrons of 12 semiconductors and 13% off for the holes of nine, which were mostly too light."}, "notes": ["A carrier's mass is the harmonic mean over directions.", "The distance to the next band is the least at one k-point, among the states within 0.1 eV of the edge.", "Coordinates of k are in the reciprocal axes of the conventional cell.", "The remaining notes are on the crystal's structure and ground state.", "The gap in r²SCAN is typically 20 to 30% too narrow, by our tests."], "structure": {"cell": {"a": 15.144, "b": 6.547, "c": 6.758, "beta": 114.21}, "sites": [["Mg", "4e", 0, 0.0335, 0.25], ["Mg", "4e", 0, 0.5399, 0.25], ["Mg", "8f", 0.2341, 0.5066, 0.9197], ["Pd", "8f", 0.1223, 0.2739, 0.5711], ["H", "8f", 0.014, 0.1993, 0.5772], ["H", "8f", 0.123, 0.4714, 0.0515], ["H", "8f", 0.1381, 0.1354, 0.3757], ["H", "8f", 0.2213, 0.2067, 0.8077]], "relaxed_in": "r²SCAN", "starting_structure": "a guess, made by putting other elements into another crystal's structure, and relaxing or resizing it with learned potentials"}, "values": {"electron_mass_mₑ": 0.62, "electron_masses_by_direction_mₑ": {"at 5° from the normal to the ab plane": 0.35, "at 5° from a": 0.61, "along b": 2.7}, "electron_density_of_states_mass_mₑ": 1.1, "effective_density_of_conduction_states_at_300_K_per_cm3": 3e+19, "conduction_bottom_at": "near k = (1, 0.13, 0)", "distance_to_the_next_conduction_band_eV": 0.34, "hole_mass_mₑ": 0.85, "hole_masses_by_direction_mₑ": {"along b": 0.66, "at 16° from the normal to the ab plane": 0.82, "at 16° from a": 1.2}, "hole_density_of_states_mass_mₑ": 2.9, "effective_density_of_valence_states_at_300_K_per_cm3": 1.2e+20, "valence_top_at": "near k = (0.24, 0.36, −0.25)", "distance_to_the_next_valence_band_eV": 0.07}, "ground_state": {"method": "r²SCAN", "program": "dft", "energy_above_hull_meV_per_atom": 28, "magnetic_order": "none"}, "run_times": {"this_property": ["r²SCAN single point with band energies, 6 runs (28 atoms, 32 k-points): from 8 s (bands at 58 k-points) to 31 s (bands at 285 k-points) on 16 vCPUs, summing to 2.1 min.", "r²SCAN single point with band energies (28 atoms, 32 k-points, bands at 2 k-points): 15 s on 4 vCPUs (Intel Xeon).", "BoltzTraP2, band interpolation and Boltzmann transport (28 atoms, 6 bands, 734 irreducible k-points): 26 s on 4 vCPUs (Intel Xeon).", "Together these used 37 vCPU-minutes."]}}